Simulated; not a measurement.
{"formula": "CsScSe4", "space_group": "P4/nbm", "property": "band gap", "method": {"name": "HSE06, without phonons or spin–orbit coupling, but for the values that name the coupling", "program": "dft", "known_error": "In our tests on 27 semiconductors to which it gave under 1 eV, HSE06 missed the measured gap by 0.2 eV on average."}, "notes": ["HSE06's band edges were sought on its k-mesh, at points where the ground state's bands lie at or near their edges, and where its own levels pointed to a narrower gap. So a place that symmetry doesn't fix is usually taken from those bands, and is only rough.", "Coordinates of k are in the reciprocal axes of the conventional cell."], "values": {"band_gap_eV": 0.93, "gap_type": "indirect", "valence_top_at": "Γ", "conduction_bottom_at": "near k = (0.29, 0.29, 0)", "least_direct_gap_eV": 1.49, "least_direct_gap_at": "Γ", "band_gap_with_spin_orbit_eV": 0.92}, "structure": {"origin_choice": 2, "cell": {"a": 6.09, "c": 8.794}, "sites": [["Cs", "2a", 0.25, 0.25, 0], ["Sc", "2b", 0.25, 0.25, 0.5], ["Se", "8m", 0.1105, 0.8895, 0.3177]], "relaxed_in": "r²SCAN+rVV10", "starting_structure": "a guess, made by putting other elements into a structure that a learned potential had relaxed, and scaling its cell"}, "ground_state": {"method": "r²SCAN+rVV10", "program": "dft", "energy_above_hull_meV_per_atom": 34, "band_gap_eV": 0.47, "magnetic_order": "none"}, "notes_on_the_results": {"notes": ["The gap with spin–orbit coupling is HSE06's, less the 0.01 eV that the coupling takes from the gap in r²SCAN on this structure."]}, "run_times": {"this_property": ["HSE06 single point with band energies (12 atoms, 75 k-points, bands at 7 k-points): 34 s on 16 vCPUs (Intel Xeon).", "r²SCAN single point, 2 runs (12 atoms): 7 s (36 k-points) and 11 s (108 k-points) on 4 vCPUs (Intel Xeon).", "r²SCAN single point with band energies (12 atoms, 64 k-points, bands at 64 k-points): 5 s on 16 vCPUs (AMD EPYC).", "r²SCAN single point with band energies, 3 runs (12 atoms, 64 k-points): from 12 s (bands at 12 k-points) to 17 s (bands at 23 k-points) on 4 vCPUs (Intel Xeon), summing to 45 s.", "r²SCAN+SOC single point with band energies (12 atoms, 75 k-points, with a search for the band edges over many further k-points): 7 s on 16 vCPUs (AMD EPYC).", "Together these used 16 vCPU-minutes.", "Of these, the runs added for a study of the band edges with spin–orbit coupling (methods run: r²SCAN, r²SCAN+SOC) used 7.4 vCPU-minutes.", "A calculation may also rest on runs that weren't added for it."]}}